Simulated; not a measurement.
{"formula": "La5As2O10Cl", "space_group": "C2/m", "property": "band gap", "method": {"name": "HSE06, without phonons or spin–orbit coupling, but for the values that name the coupling", "program": "dft", "known_error": "In our tests on crystals other than halides to which it gave 4 to 6 eV, HSE06 missed 14 measured band gaps by 0.4 eV on average, nearly always too narrow, and 28 edges of absorption by as much, either way."}, "notes": ["Coordinates of k are in the reciprocal axes of the conventional cell."], "values": {"band_gap_eV": 4.54, "gap_type": "indirect", "valence_top_at": "zone-boundary point k = (0.5, 0.5, 0)", "conduction_bottom_at": "Γ", "least_direct_gap_eV": 4.58, "least_direct_gap_at": "Γ", "band_gap_with_spin_orbit_eV": 4.54}, "structure": {"cell": {"a": 12.773, "b": 5.76, "c": 9.264, "beta": 117.41}, "sites": [["La", "2a", 0, 0, 0], ["La", "4i", 0.2489, 0, 0.8649], ["La", "4i", 0.5014, 0, 0.2938], ["As", "4i", 0.2167, 0, 0.3879], ["O", "4i", 0.3541, 0, 0.3856], ["O", "8j", 0.1204, 0.2546, 0.917], ["O", "8j", 0.1423, 0.2319, 0.2487], ["Cl", "2c", 0, 0, 0.5]], "relaxed_in": "r²SCAN", "starting_structure": "a guess, made by putting other elements into another crystal's structure, and relaxing or resizing it with learned potentials"}, "ground_state": {"method": "r²SCAN", "program": "dft", "energy_above_hull_meV_per_atom": 0, "band_gap_eV": 3.63, "magnetic_order": "none"}, "notes_on_the_results": {"notes": ["Spin–orbit coupling doesn't change the gap in r²SCAN on this structure, and so is taken not to change HSE06's."]}, "run_times": {"this_property": ["HSE06 single point with band energies (18 atoms, 24 k-points, bands at 4 k-points): 39 s on 16 vCPUs (Intel Xeon).", "r²SCAN+SOC single point with band energies (18 atoms, 36 k-points, with a search for the band edges over many further k-points): 32 s on 16 vCPUs (Intel Xeon).", "Together these used 19 vCPU-minutes.", "Of these, the runs added for a study of the band edges with spin–orbit coupling (methods run: r²SCAN+SOC) used 8.5 vCPU-minutes.", "A calculation may also rest on runs that weren't added for it."]}}